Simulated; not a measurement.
{"reaction": "Ru(acac)2(CO) + SiH4 → RuH(SiH3)(acac)2(CO)", "what": "Oxidative addition in the gas: the metal inserts into the Si–H bond of SiH4.", "abbreviations": {"acac": "acetylacetonate, C5H7O2"}, "about": "One reaction of two uncharged molecules in the gas. The first is a precursor for atomic layer or chemical vapour deposition, a fragment of one or the product of its earlier exchanges, and the other a co-reactant, etchant, by-product or radical that it may meet. Such reactions run where doses overlap, and are only analogues of those on a surface. The reaction was listed by rule, so the same pair may react faster in another way, and its molecules may never have been made. Each is taken as a monomer, though some, such as BH3 and many of Al's, dimerise. Formulas show which atoms are joined, and no multiple bonds.", "method": {"program": "PySCF 2.15.1, in Gaussian basis sets with density fitting. Elements beyond Kr have scalar-relativistic core potentials, and lighter ones no relativity.", "search": "The learned potential OrbMol-v2 searched each molecule's shapes, conformers and spins. It sought the path from random guesses with the bonds half made, and by drawing the free molecules together, and followed each saddle down on both sides. Isomers of one complex are taken to interconvert freely.", "structures": "The lowest few forms of each molecule and the lowest path's saddles were relaxed in ωB97X-D3(BJ), in def2-TZVP with def2-SVP on C and H. So were that path's intermediates, and the reactants' complex and the deepest one where the potential binds them by over 34 kJ/mol, in one whole spin. That functional also gave the harmonic vibrations (by finite differences), the dipoles, the Mayer bond orders and the Hirshfeld charges, whose free atoms are spherical, spin-restricted Hartree–Fock ones.", "energies": "Single points on those structures in def2-TZVPD, with no counterpoise correction. ωB97M-V is the main method, and each molecule has the spin that is lowest in it. Open shells are unrestricted, and so is a singlet saddle, pair's complex or molecule with a partly filled d shell, where ωB97X-D3(BJ) finds that lower. Those states were tested for stability only in that functional, from which the others start. The d⁰ molecules of Cr, Ru and Os were tested too, unless a doubt says otherwise, but are taken as open shells only where all four functionals prefer that by 8 kJ/mol or more, since exact exchange favours it. Other singlet molecules are restricted and untested. r²SCAN has no exact exchange, and usually puts barriers too low. Spin–orbit coupling is left out, but for the levels of free O, OH and halogen atoms, which are from separate first-order PBE0 runs in our DFT code.", "thermal_terms": "Ideal gases at 1 bar, of rigid rotors with unscaled harmonic vibrations, each in one conformer. The entropy of modes under about 100 cm⁻¹ is damped by Grimme's formula. All the methods share these terms."}, "known_errors": ["Against measurements on small molecules, ωB97M-V missed three of our five marks. Its reaction enthalpies are off by 7 kJ/mol on average (8%) in 27 cases with no transition metal, which passed, and by 20 (24%) in 14 with one, which missed. Its 16 rates of abstraction are off threefold on average, which passed. Its 12 other rates are off twentyfold, and their changes between like cases by 106%, which missed. The worst are its only two of transition metals: Ti(NMe2)4 with NH3 is ten million times too slow, for no known reason, and Fe(CO)4 with H2, which changes spin, 20,000 times too fast. Its 20 activation energies are off by 7 kJ/mol (42%), which missed. In that order CCSD(T), which lacks that Ti case, is off by 6%, 16%, elevenfold, eightfold and 21%. Four more cases have no calculated rate. Nearly all the rates are of silanes and germanes, and none is of Mo, W, Ru, Rh or Ir, nor of an exchange between centres, a silylation, an addition to an oxo or a transfer of O.", "In 47 random cases with a rate, most of them small, a separate search from other random starts gave one over ten times higher in 1 (2%), by 300,000 times, and over ten times lower in 2.", "DFT refines only the potential's lowest saddle for a stage, unless that fails. "], "molecules": {"Ru(acac)2(CO)": {"spin": "singlet", "charges_e": ["Ru +0.49"], "dipole_D": 1.75, "symmetry_number": 2}, "SiH4": {"spin": "singlet", "reacting_bonds": ["Si–H 1.48 Å, order 0.96"], "charges_e": ["Si +0.29"], "dipole_D": 0.0, "symmetry_number": 12}, "RuH(SiH3)(acac)2(CO)": {"spin": "singlet", "reacting_bonds": ["Ru–Si 2.41 Å, order 0.79", "Ru–H 1.60 Å, order 0.69"], "charges_e": ["Ru +0.41"], "dipole_D": 3.92, "symmetry_number": 1}}, "the_parted_bond_in_the_product": "Si–H 3.59 Å, order 0.00", "reaction_enthalpy_at_298_K_kJ_mol": {"ωB97M-V": -1.0, "PW6B95-D3(BJ)": 5.1, "PBE0-D3(BJ)": -6.9, "r²SCAN-D4": -21.9, "range": "27.0 kJ/mol, 309% of their mean size", "signs": "differ"}, "of_which_zero_point_kJ_mol": 10.0, "reaction_entropy_at_298_K_J_mol_K": -146.0, "ωB97M-V_reaction_free_energy_at_1_bar_kJ_mol": {"100 °C": 53.7, "200 °C": 68.3, "300 °C": 82.7, "400 °C": 97.0}, "paths": [{"whole_spin": "singlet", "tries": 348, "path": "None was found, which doesn't show that the reaction is slow.", "lowest_complexes_found": [{"what": "an intermediate with both the old and the new bonds", "enthalpy_over_the_free_reactants_at_298_K_kJ_mol": {"ωB97M-V": -79.1, "PW6B95-D3(BJ)": -70.5, "PBE0-D3(BJ)": -75.6, "r²SCAN-D4": -87.3, "range": "16.8 kJ/mol, 22% of their mean size", "signs": "agree"}, "entropy_at_298_K_J_mol_K": -144.5, "parting": ["Si–H 1.63 Å, order 0.53"], "forming": ["Ru–Si 2.50 Å, order 0.57", "Ru–H 1.65 Å, order 0.45"], "charge_on_the_first_reactants_atoms_e": 0.01}]}], "doubts": ["Some of these results are doubtful; see the notes after them."], "notes_on_the_results": {"doubts": ["In ωB97X-D3(BJ) RuH(SiH3)(acac)2(CO) has a singlet form at least 79 kJ/mol lower, in which a new H–Si bond has formed, so it may not last."]}, "run_times": ["search over shapes, conformers and spins, with the learned potential OrbMol-v2, 2 runs (31 to 36 atoms): 160 to 289 s each on 16 vCPUs (AMD EPYC).", "ωB97X-D3(BJ) relaxations and vibrations, and single points in four functionals, in PySCF (31 atoms): 7,491 s on 16 vCPUs (Intel Xeon).", "search over shapes, conformers and spins, with the learned potential OrbMol-v2 (5 atoms): 13 s on 4 vCPUs (Intel Xeon).", "ωB97X-D3(BJ) relaxations and vibrations, and single points in four functionals, in PySCF (5 atoms): 24 s on 4 vCPUs (AMD EPYC).", "ωB97X-D3(BJ) relaxations and vibrations, and single points in four functionals, in PySCF (36 atoms): 8,928 s on 32 vCPUs (AMD EPYC).", "search for a reaction's path, with the learned potential OrbMol-v2, 2 runs (36 atoms): 827 to 2,694 s each on 16 vCPUs (AMD EPYC, Intel Xeon).", "ωB97X-D3(BJ) relaxation of a complex, its vibrations, and single points in four functionals, in PySCF, 2 runs (36 atoms): 6,698 to 11,082 s each on 32 vCPUs (AMD EPYC)."]}